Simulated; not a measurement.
{"formula": "TaRhSe4", "space_group": "Pmn2_1", "property": "orbital make-up of the electronic states", "method": {"name": "r²SCAN+rVV10, with Löwdin's projections of the states", "program": "our DFT code", "known_error": "In our tests on 61 crystals, our DFT code and VASP agreed within 0.05 eV on a centre and 1 point on a share nine times in ten, but another choice of orbitals often changes a share by 10 to 60% of itself, and typically moves a centre by 0.1 eV, or by 0.3 for an early metal's d and 0.7 for a metal's p."}, "notes": ["Our DFT code projects the states on free atoms' orbitals, made orthogonal by Löwdin's method, and our own script averages over energy, so counts and shares are approximate.", "A shell's centre is the mean energy of the middle 80% of its filled states, over all its element's atoms, and its marks are the means around their 10% and 90% points. Its count includes its share of the bonds, so a formally empty shell has one too.", "Energies are from the valence-band top, and states are counted down to −12 eV, or −17 for Ta 5d and Se 4p. A shell may have gaps between its marks, so its centre is a mean and needn't be a level. Weight in a distant band can pull a mark far out, and the centre too.", "The shares of the highest filled and the lowest empty state are means over any states that are degenerate with them. Those within 0.3 eV can differ, since a flatter band nearby can outweigh that state.", "The rest of the states lies in shells that aren't named, such as most elements' outer s, or in no orbital, as between the atoms. Most metals' empty p shells aren't projected on, so their neighbours' counts and shares take in part of that weight.", "These states are calculated without spin–orbit coupling, which would split Se 4p and Ta 5d."], "caution": "The crystal's structure or ground state is in some doubt; see the notes after the results.", "structure": {"cell": {"a": 3.58, "b": 11.819, "c": 12.401}, "sites": [["Rh", "2a", 0, 0.0327, 0], ["Rh", "2a", 0, 0.2441, 0.4957], ["Ta", "2a", 0, 0.5514, 1.0014], ["Ta", "2a", 0, 0.7619, 0.4965], ["Se", "2a", 0, 0.0618, 0.3947], ["Se", "2a", 0, 0.1846, 0.8581], ["Se", "2a", 0, 0.3492, 0.1095], ["Se", "2a", 0, 0.3946, 0.6396], ["Se", "2a", 0, 0.56, 0.3897], ["Se", "2a", 0, 0.697, 0.8618], ["Se", "2a", 0, 0.8506, 0.1006], ["Se", "2a", 0, 0.9097, 0.6344]], "relaxed_in": "r²SCAN+rVV10", "starting_structure": "a guess, made by putting other elements into another crystal's structure, and relaxing or resizing it with learned potentials"}, "values": {"filled_shells": {"Rh 4d": {"electrons_per_atom": 7.9, "centre_eV": -3.18, "lower_mark_eV": -5.3, "upper_mark_eV": -1.3}, "Ta 5d": {"electrons_per_atom": 3.7, "centre_eV": null, "lower_mark_eV": null, "upper_mark_eV": -1.2}, "Se 4p": {"electrons_per_atom": 4.3, "centre_eV": -3.3, "lower_mark_eV": -5.6, "upper_mark_eV": -1.0}}, "shares_within_0.3_eV_of_the_valence_band_top_percent": {"Se 4p": 78, "Ta 5d": 12, "Rh 4d": 7, "the rest": 3}, "shares_within_0.3_eV_of_the_conduction_band_bottom_percent": {"Ta 5d": 64, "Se 4p": 26, "Rh 4d": 4, "the rest": 6}, "shares_of_the_highest_filled_state_percent": {"Se 4p": 91, "Ta 5d": 4, "Rh 4d": 3, "the rest": 2}, "shares_of_the_lowest_empty_state_percent": {"Ta 5d": 66, "Se 4p": 23, "Rh 4d": 4, "the rest": 6}}, "ground_state": {"method": "r²SCAN+rVV10", "program": "our DFT code", "energy_above_hull_meV_per_atom": 0, "magnetic_order": "none"}, "notes_on_the_results": {"notes": ["Part of Ta 5d lies far down, among the s bands, which pull its lower mark down to −9.3 eV, and can pull its centre too, which comes out at −3.50 eV, so neither is given as a value.", "The remaining notes are on the crystal's structure and ground state.", "The ground state's band edges weren't searched for again with spin–orbit coupling, so its gap with that may be too wide.", "In r²SCAN+rVV10, a gap as narrow as this crystal's is often half the real one, or less."]}, "run_times": {"this_property": ["Our DFT code, r²SCAN+rVV10 single point with density of states (24 atoms, 72 k-points, 400-point k-mesh for the density of states): 3.8 min on 16 vCPUs (Intel Xeon)."]}}